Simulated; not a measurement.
{"series": "Pairs of an interstitial H with a defect on a site of O in monoclinic HfO2, at the charge -2", "what_changes": "the partner", "about": "These values are gathered from the members' own records, and the series may have further members that aren't given here. A pair of members is compared in the methods that have both. The methods disagree on it if two put it in opposite orders, each by more than any stated margin, and it's otherwise too close to tell if one is within that margin. Signs are counted likewise. A percentage is null where the mean size is within the margin. Agreement between methods doesn't show that they're right.", "quantities": [{"quantity": "the relaxation volume with the Fermi level tied to the valence band's edge, in Å³", "methods_and_checks": ["Plane-wave PAW DFT, from supercells' stresses, with each method on its own lattice. Against measurements, and as a share of their mean size, HSE06 missed the volumes of 12 dopants in Si, Ge, GaAs and diamond by 20% on average, the pressure shifts of 16 levels in Si, Ge, GaAs and InP by 19%, and the traceless dipoles of 6 defects in Si and diamond by 26%, with every clear sign right. Most of those levels' shifts are largely the band's own. No other host was checked, and so no oxide or nitride."], "members": [{"member": "F on a site of O", "HSE06": 5.4, "DD-r²SCAN": 8.1, "r²SCAN": 7.4}, {"member": "N on a site of O", "note": "In the search this pair lay above its separated parts at every Fermi level, so it isn't bound, and would last only while they can't move.", "HSE06": 5.5, "DD-r²SCAN": 8.1, "r²SCAN": 7.6}, {"member": "a vacancy of O", "HSE06": 2.4, "DD-r²SCAN": 4.7, "r²SCAN": 3.9}], "agreement": {"margin": 0.7, "all methods": {"on_each_member's_sign": {"agree": 3, "disagree": 0}, "on_each_pair's_order": {"agree": 2, "disagree": 0, "too_close_to_tell": 1}}, "DD-r²SCAN against HSE06": {"on_each_member's_sign": {"agree": 3, "disagree": 0}, "on_each_pair's_order": {"agree": 2, "disagree": 0, "too_close_to_tell": 1}, "mean_difference": 2.53, "mean_absolute_difference_as_percent_of_the_mean_size": 57.1, "mean_absolute_difference_in_changes_between_members_as_percent_of_their_mean_size": 12.9}, "r²SCAN against HSE06": {"on_each_member's_sign": {"agree": 3, "disagree": 0}, "on_each_pair's_order": {"agree": 2, "disagree": 0, "too_close_to_tell": 1}, "mean_difference": 1.87, "mean_absolute_difference_as_percent_of_the_mean_size": 42.1, "mean_absolute_difference_in_changes_between_members_as_percent_of_their_mean_size": 19.4}}}]}